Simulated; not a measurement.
{"formula": "Ca2Rh3Al9", "space_group": "Cmcm", "property": "orbital make-up of the electronic states", "method": {"name": "r²SCAN, with Löwdin's projections of the states", "program": "our DFT code", "known_error": "In our tests on 61 crystals, our DFT code and VASP agreed within 0.05 eV on a centre and 1 point on a share nine times in ten, but another choice of orbitals often changes a share by 10 to 60% of itself, and typically moves a centre by 0.1 eV, or by 0.3 for an early metal's d and 0.7 for a metal's p."}, "notes": ["Our DFT code projects the states on free atoms' orbitals, made orthogonal by Löwdin's method, and our own script averages over energy, so counts and shares are approximate.", "A shell's centre is the mean energy of the middle 80% of its filled states, over all its element's atoms, and its marks are the means around their 10% and 90% points. Its count includes its share of the bonds, so a formally empty shell has one too.", "Energies are from the Fermi level, and states are counted down to −12 eV, or −17 for Al 3p. A shell may have gaps between its marks, so its centre is a mean and needn't be a level. Weight in a distant band can pull a mark far out, and the centre too.", "Densities of states are of both spins, and are converged to about 5%, except beside narrow peaks and in dips. Those at the Fermi level are averaged over about 0.1 eV, so beside a steep edge they take in its tail.", "The rest of the states lies in shells that aren't named, such as most elements' outer s, or in no orbital, as between the atoms. Most metals' empty p shells aren't projected on, so their neighbours' counts and shares take in part of that weight.", "The empty d shell of Ca is projected on for the shares, and not for the counts.", "The d shell of Ca is wide enough to take in part of the neighbours' states, so its weight at the Fermi level can be too high."], "values": {"filled_shells": {"Rh 4d": {"electrons_per_atom": 8.5, "centre_eV": -2.95, "lower_mark_eV": -4.7, "upper_mark_eV": -1.4}, "Al 3p": {"electrons_per_atom": 2.2, "centre_eV": -3.25, "lower_mark_eV": -7.2, "upper_mark_eV": -0.6}}, "states_at_the_fermi_level_per_eV_per_atom": 0.35, "mean_states_per_eV_per_atom_in_ranges_from_the_fermi_level": {"−1.5 to 0 eV": 0.49, "−0.3 to 0 eV": 0.35, "0 to 0.3 eV": 0.34, "0 to 1.5 eV": 0.19}, "shares_at_the_fermi_level_percent": {"Al 3p": 52, "Rh 4d": 19, "Ca 3d": 17, "the rest": 12}, "states_at_the_fermi_level_per_eV_per_atom_of_its_element": {"Ca 3d": 0.42, "Rh 4d": 0.31, "Al 3p": 0.29}}, "structure": {"cell": {"a": 12.924, "b": 7.608, "c": 9.594}, "sites": [["Ca", "8g", 0.1601, 0.1665, 0.25], ["Rh", "4a", 0, 0, 0], ["Rh", "8e", 0.328, 0, 0], ["Al", "4c", 0, 0.8674, 0.25], ["Al", "8f", 0, 0.3346, 0.0418], ["Al", "8g", 0.1056, 0.5572, 0.25], ["Al", "16h", 0.1666, 0.1692, 0.5707]], "relaxed_in": "r²SCAN", "starting_structure": "a guess, made by putting other elements into another crystal's structure, and relaxing or resizing it with learned potentials"}, "ground_state": {"method": "r²SCAN", "program": "our DFT code", "energy_above_hull_meV_per_atom": 9, "magnetic_order": "none"}, "notes_on_the_results": {"notes": ["Within 1.5 eV of the Fermi level the density of states, per eV and atom and averaged over about 0.1 eV, is highest (0.57) at −1.05 eV. Within 1.5 eV of the Fermi level it is lowest (0.031) at the upper end of that range."]}, "run_times": {"this_property": ["Our DFT code, r²SCAN single point with density of states, 2 runs (28 atoms, 144 k-points, 700-point k-mesh for the density of states): 56 to 65 s each on 16 vCPUs (AMD EPYC).", "Of these, the runs added for the analysis of the shells (methods run: r²SCAN) used 17 vCPU-minutes.", "Of these, the runs added for the analysis of the Fermi level (methods run: r²SCAN) used 15 vCPU-minutes.", "A calculation may also rest on runs that weren't added for it."]}}